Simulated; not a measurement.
{"formula": "Ba9SrTi10O30", "space_group": "P4", "property": "a calculation that gave no result", "of": "the electronic and static permittivities, Born charges and optical vibrations at Γ", "method": {"name": "the dielectric response, starting from the crystal as relaxed in HSE06", "program": "our DFT code", "in_general": "Perturbation theory gives the electronic permittivity and Born charges, without dispersion corrections. Where it can't take the ground state's functional, the crystal is relaxed in another. Harmonic vibrations give the ions' part. Against measurements, r²SCAN's electronic permittivity was typically 5% off (HSE06's 2%), at worst 31% high or 66% low, and the top frequency 3%. Across 120 crystals, r²SCAN's static permittivity was typically 4% off below 20, and 21% above. Our DFT code gives the electrons' response and force constants. A repeat uses VASP. Our own scripts take slopes where VASP gives only forces or Berry phases, impose symmetry and sum rules, find the modes, and apply Gonze and Lee's formulas.", "caveats": ["The real crystal has Ba and Sr at random. This is an ordered model of it, in a supercell of ten formula units."]}, "notes": ["Its times may leave out other runs that it had begun."], "structure": {"cell": {"a": 8.822, "c": 8.221}, "sites": [["Ba", "1a", 0, 0, 0], ["Ba", "4d", 0.1995, 0.4008, -0.0008], ["Ba", "4d", 0.1996, 0.4005, 0.5], ["Sr", "1a", 0, 0, 0.4896], ["Ti", "1b", 0.5, 0.5, 0.2409], ["Ti", "1b", 0.5, 0.5, 0.7399], ["Ti", "4d", 0.1, 0.7011, 0.2424], ["Ti", "4d", 0.0993, 0.7024, 0.7386], ["O", "1b", 0.5, 0.5, 0.0217], ["O", "1b", 0.5, 0.5, 0.5211], ["O", "2c", 0, 0.5, 0.2635], ["O", "2c", 0, 0.5, 0.7592], ["O", "4d", 0.0987, 0.1976, 0.2659], ["O", "4d", 0.0992, 0.1991, 0.7614], ["O", "4d", 0.0996, 0.7011, 0.0231], ["O", "4d", 0.0988, 0.7054, 0.5202], ["O", "4d", 0.3003, 0.6011, 0.2626], ["O", "4d", 0.2999, 0.6012, 0.7609]], "relaxed_in": "HSE06", "starting_structure": "a guess, made by putting Sr on some of the Ba sites of a supercell of BaTiO3"}, "notes_on_the_results": {"notes": ["It was stopped before it finished."]}, "run_times": {"this_calculation": ["Our DFT code, HSE06 DFPT Γ-point phonons with their ground state, unfinished (50 atoms, 8 k-points): 5.5 h on 16 vCPUs (AMD EPYC)."]}}